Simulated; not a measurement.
{"formula": "Po2Se3", "space_group": "C2/m", "property": "electric field gradients and quadrupole couplings", "method": {"name": "r²SCAN+rVV10", "program": "dft", "known_error": "In our tests on 74 crystals, 83 quadrupole couplings of various elements lay typically 10% from the measured ones, and within 25% four times in five, though small ones can be far off."}, "notes": ["The gradients are for atoms at rest. Vzz is the tensor's principal value of largest size. A site's number counts its element's sites in the structure's order.", "Spin–orbit coupling is left out, which can move the gradients at and beside Po. In our tests it moved some heavy elements' by next to nothing, and Bi's in Bi₂Se₃ by over half.", "We haven't compared a gradient at Po1 and Po2 with measurement, so the known error doesn't cover it.", "The remaining notes are on the crystal's structure and ground state.", "Nearly all the compounds of Po from which the hull is built are copies of like elements' compounds, so a missing competing phase is likelier than usual."], "caution": "Some of these results are doubtful; see the notes after them.", "values": {"sites": {"Po1": {"Vzz_1e21_V_per_m2": 52.1, "asymmetry": 0.59, "Vzz_axis": "along b"}, "Po2": {"Vzz_1e21_V_per_m2": -45.6, "asymmetry": 0.56, "Vzz_axis": "at 50° to its shortest bond (to Se)"}, "Se1": {"Vzz_1e21_V_per_m2": 11.9, "asymmetry": 0.28}, "Se2": {"Vzz_1e21_V_per_m2": -22.5, "asymmetry": 0.34}, "Se3": {"Vzz_1e21_V_per_m2": 12.7, "asymmetry": 0.54}}}, "structure": {"cell": {"a": 13.832, "b": 4.44, "c": 9.736, "beta": 106.28}, "sites": [["Po", "4i", 0.1007, 0, 0.4486], ["Po", "4i", 0.2931, 0, 0.8522], ["Se", "4i", 0.1215, 0, 0.9648], ["Se", "4i", 0.3042, 0, 0.3501], ["Se", "4i", 0.4676, 0, 0.7419]], "relaxed_in": "r²SCAN+rVV10", "starting_structure": "a guess, made by putting other elements into another crystal's structure, with its cell estimated from like compounds, by learned potentials and a fit to DFT's volumes"}, "ground_state": {"method": "r²SCAN+rVV10", "program": "dft", "energy_above_hull_meV_per_atom": 19, "magnetic_order": "none"}, "notes_on_the_results": {"notes": ["By Löwdin's projections, Po1's p orbital along the axis of Vzz holds 1.02 electrons, and the two across it 1.21 each on average; Po2's p orbital along the axis of Vzz holds 1.18 electrons, and the two across it 1.04 each on average. These counts move charge from anions to cations, so they compare only between sites with like neighbours, and to about 0.03 electron. In our tests an imbalance of under 0.2 electron followed the gradient poorly.", "At Se1, Se2 and Se3, a coarser mesh of k-points may change the gradient by up to a quarter, or by 0.04 × 10²¹ V/m² where it is small.", "The remaining notes are on the crystal's structure and ground state.", "The crystal's relaxation moved far from the starting structure.", "The crystal's strongest bonds, judged by their lengths, formed layers before its relaxation, and now form a three-dimensional network.", "The crystal lies 19 meV per atom above another structure of this formula, one built by analogy with a form of Bi₂Se₃, in space group Pnma."]}, "run_times": {"this_property": ["r²SCAN+rVV10 single point with electric field gradients, 2 runs (10 atoms): 31 s (768 k-points) and 71 s (1,600 k-points) on 16 vCPUs (Intel Xeon).", "r²SCAN+rVV10 single point (10 atoms, 375 k-points): 42 s on 16 vCPUs (Intel Xeon).", "Together these used 38 vCPU-minutes."]}}